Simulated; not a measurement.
{"series": "Thermal ALD on RuAl(110) with AlCl3 and then H2", "what_changes": "the metal's precursor", "about": "These values are gathered from the members' own records, and the series may have further members that aren't given here. A pair of members is compared in the methods that have both. The methods disagree on it if two put it in opposite orders, each by more than any stated margin, and it's otherwise too close to tell if one is within that margin. Signs are counted likewise. A percentage is null where the mean size is within the margin. Agreement between methods doesn't show that they're right.", "quantities": [{"quantity": "the lowest temperature at which the film grows, limited or not, in K", "methods_and_checks": ["Our own mean-field simulations of thermal ALD on one face of the film, every 25 °C from 50 to 650 °C, with rate constants from plane-wave DFT: rev-vdW-DF2's structures and vibrations, and each functional's single points. Doses are 10 Pa of the precursor for 2 s and 100 Pa of each co-reactant for 10 s. optB88-vdW is close kin to rev-vdW-DF2, and RPBE has no dispersion, which can give a molecule a false barrier to landing. The model has only the film's own surface and buries free carbon only where a quantity says so, so it can miss the decomposition that ends a real window. It assumes that by-products never return, so that an uphill cycle can run, that a dose of Si or B limits itself, and that just one layer of a compound film can react in a cycle, and mixes freely. It also assumes that H and a co-reactant's own species don't crowd the precursor's, though in DFT's layers they do. Many windows rest on that, so a note gives rev-vdW-DF2's value with shared crowding where it differs. Each cycle has its own list of steps, whose choice can change a carbon-bearing precursor's growth hundreds of times, and decide whether there is any. A full layer can jam, since a step's products need their whole size in it, which can give a false lack of growth. Growth can be very sensitive to those sizes: making one residue 7% smaller cut one cycle's a hundredfold, and giving fragments that differ only in H their own sizes, in place of one, moved some onsets by over 200 K, in several functionals alike. Growth counts as the film's where it's near its composition, the precursor doesn't go on depositing with its residues, and no one foreign solid stays favoured, with over one atom a nm² of its foreign elements on the face, through all the doses (in unlimited growth, the precursor's) of the last cycle, or of most of the last ones where they swing. One usually is after some dose, so a real film may be impure. Growth doesn't count as self-limited where a longer dose of the precursor, or of a co-reactant with Al or Zn, was found to raise the deposit steeply, to several layers. All four functionals put every checked deposition from a halide, a carbonyl or RuO4 too far uphill, by about half of its enthalpy's mean size, so a lack of growth, or etching, may be false even where they agree. This model missed our pass mark against published processes (70% of each outcome right, and temperatures within 50 K, better than guessing their median and 75% in order). So did an earlier version, whose cases guided its changes. It ran at its own doses, on flat faces, and is fitted to no case, but wasn't built blind to any. Growth counted, self-limited or not, at any temperature that the paper tried, unless one foreign solid stayed favoured. The figures are rev-vdW-DF2's. Its new cases are too few for a pass. Of 6 processes that grew the metal, it grew it in 3, but all of those are just old cases with one more dose. In 6 that grew an oxide or a nitride, it grew no metal, but nothing else either. For 7 precursors, its temperatures of decomposition were a mean 219 K from the published ones (42% of the absolute temperature; +162 K with its sign), or 120 K (23%; +40 K) if their carbon can become graphite, against 85 K for guessing their median. Many of the published ones are only upper bounds, and one is disputed. On the old cases, which are no test of the changes, it grew the metal in 19 of the 24 that did (RPBE in 4, and rev-vdW-DF2 in 2 if every adsorbate crowds every other), and wrongly in 3 of the 11 that didn't. It was off by 78 K (16%; +58 K) in 18 lowest reported temperatures of growth, against 47 K for guessing, and by 267 K (50%; +255 K) in 8 of decomposition, or 126 K (24%; +37 K) with graphite, against 86 K. Temperatures outside 50 to 650 °C count as those ends, and without graphite 9 of the 15 precursors didn't decompose below 650 °C. Most of the processes that grew the metal burn the ligands of Ru, Rh or Ir, and none confirms the model's growth from a chloride, or of a silicide or an aluminide. The model also missed our pass mark on published processes for Co, Cu, Ni, Pt, W and four nitrides, with no silicide or aluminide among them. They were listed beforehand, but the model was then changed after runs on closely related cycles, and a few weren't calculated. In rev-vdW-DF2 it grew the metal in 13 of 15 that did (7 if every adsorbate crowds every other, and 4 in RPBE), though two of those were only a Cu precursor's own decomposition. The count stayed at 13 until more of nitrogen's steps were added, which made it 14, but that came after these results had been seen, so the gain is no test. It grew the metal in just 2 of 12 more that had been set aside as poorer tests. It grew a conducting nitride in 2 of 10 that did, and only from 450 °C. Of 28 that gave an oxide, another nitride or nothing, it wrongly grew the conductor in 11 (4 with that crowding), and nothing in 14. With O₂ or O₃ as the only co-reactant, all 12 processes of Co, Cu, Ni and W really gave oxides, but it gave the metal in 7. It was off by a mean 122 K (23% of the absolute temperature; +89 K with its sign) in 11 lowest reported temperatures of growth, most of all on the nitrides, against 79 K for guessing their median. In 11 temperatures of decomposition, many only bounds and none on Cu or Ni, it was off by 264 K (51%; +264 K), or 135 K (26%; +84 K) with graphite, against 66 K. Those figures count as 650 °C the 2 that didn't grow below that, and the 7 that didn't decompose (1 with graphite)."], "members": [{"member": "Ru(C6H6)(chd)", "note": "None up to 923 K in optB88-vdW and RPBE. With shared crowding, none. The precursor's carbon has no sink in the model's main runs, so any that stays shuts the face, and limits the growth by assumption. A lack of deposition by the precursor alone, or a window's upper end, is therefore no sign that it's stable. In the other limit, if its carbon can also become graphite with no barrier, which may be too easy, the precursor alone first goes on depositing at 250 °C in rev-vdW-DF2. Only bare C atoms and chains become graphite, so any other fragments can jam the face, and delay that by over 100 K. At 250 °C in rev-vdW-DF2; 250 °C in r²SCAN+rVV10; 225 and 350 °C in optB88-vdW the cycles don't settle, but swing, and their mean is given. Such swings need the model's uniform layer, and may not be real.", "rev-vdW-DF2": 698.0, "r²SCAN+rVV10": 773.0}, {"member": "Ru(CO)5", "note": "None up to 923 K in rev-vdW-DF2, r²SCAN+rVV10, optB88-vdW and RPBE. Any metal from the precursor by itself grows at this compound face's rates, though it would soon cover the face, so such growth may be false. The precursor's carbon has no sink in the model's main runs, so any that stays shuts the face, and limits the growth by assumption. A lack of deposition by the precursor alone, or a window's upper end, is therefore no sign that it's stable. In the other limit, if its carbon can also become graphite with no barrier, which may be too easy, the precursor alone first goes on depositing at 125 °C in rev-vdW-DF2. Only bare C atoms and chains become graphite, so any other fragments can jam the face, and delay that by over 100 K."}, {"member": "Ru(EtCp)2", "note": "None up to 923 K in RPBE. With shared crowding, none. At 400 °C rev-vdW-DF2 favours solid C after Ru(EtCp)2, by 0.56 eV an atom; and C after AlCl3, by 0.56 eV an atom. The model keeps such atoms on top, for another dose to remove, so a real film may be less pure, or that solid. The precursor's carbon has no sink in the model's main runs, so any that stays shuts the face, and limits the growth by assumption. A lack of deposition by the precursor alone, or a window's upper end, is therefore no sign that it's stable. In the other limit, if its carbon can also become graphite with no barrier, which may be too easy, the precursor alone first goes on depositing at 225 °C in rev-vdW-DF2. Only bare C atoms and chains become graphite, so any other fragments can jam the face, and delay that by over 100 K. At 225 to 275 °C in rev-vdW-DF2; 225 to 300 °C in optB88-vdW the cycles don't settle, but swing, and their mean is given. Such swings need the model's uniform layer, and may not be real.", "rev-vdW-DF2": 673.0, "r²SCAN+rVV10": 723.0, "optB88-vdW": 673.0}, {"member": "Ru(Me-amd)2(CO)2", "note": "None up to 923 K in optB88-vdW and RPBE. With shared crowding, none. As the precursor lands, a ligand already lets go of much of its hold on the metal, so its binding includes that, and its first barriers aren't those of the whole molecule. Whether a search finds such a form is partly chance, and can make similar precursors' binding differ by over 2 eV. The precursor's carbon has no sink in the model's main runs, so any that stays shuts the face, and limits the growth by assumption. A lack of deposition by the precursor alone, or a window's upper end, is therefore no sign that it's stable. In the other limit, if its carbon can also become graphite with no barrier, which may be too easy, the precursor alone first goes on depositing at 200 °C in rev-vdW-DF2. Only bare C atoms and chains become graphite, so any other fragments can jam the face, and delay that by over 100 K.", "rev-vdW-DF2": 698.0, "r²SCAN+rVV10": 773.0}, {"member": "Ru(acac)2(CO)2", "note": "None up to 923 K in rev-vdW-DF2, r²SCAN+rVV10, optB88-vdW and RPBE. The precursor's carbon has no sink in the model's main runs, so any that stays shuts the face, and limits the growth by assumption. A lack of deposition by the precursor alone, or a window's upper end, is therefore no sign that it's stable. In the other limit, if its carbon can also become graphite with no barrier, which may be too easy, the precursor alone first goes on depositing at 450 °C in rev-vdW-DF2. Only bare C atoms and chains become graphite, so any other fragments can jam the face, and delay that by over 100 K."}, {"member": "Ru(acac)3", "note": "None up to 923 K in optB88-vdW and RPBE. With shared crowding, none. As the precursor lands, a ligand already lets go of much of its hold on the metal, so its binding includes that, and its first barriers aren't those of the whole molecule. Whether a search finds such a form is partly chance, and can make similar precursors' binding differ by over 2 eV. The precursor's carbon has no sink in the model's main runs, so any that stays shuts the face, and limits the growth by assumption. A lack of deposition by the precursor alone, or a window's upper end, is therefore no sign that it's stable. In the other limit, if its carbon can also become graphite with no barrier, which may be too easy, the precursor alone first goes on depositing at 500 °C in rev-vdW-DF2. Only bare C atoms and chains become graphite, so any other fragments can jam the face, and delay that by over 100 K. At 300 °C in r²SCAN+rVV10; 275 °C in optB88-vdW the cycles don't settle, but swing, and their mean is given. Such swings need the model's uniform layer, and may not be real.", "rev-vdW-DF2": 723.0, "r²SCAN+rVV10": 773.0}, {"member": "Ru(chd)(CO)3", "note": "None up to 923 K in rev-vdW-DF2, r²SCAN+rVV10, optB88-vdW and RPBE. In rev-vdW-DF2 it may lie at a temperature above 673 K whose equations couldn't be integrated. Any metal from the precursor by itself grows at this compound face's rates, though it would soon cover the face, so such growth may be false. The precursor's carbon has no sink in the model's main runs, so any that stays shuts the face, and limits the growth by assumption. A lack of deposition by the precursor alone, or a window's upper end, is therefore no sign that it's stable. In the other limit, if its carbon can also become graphite with no barrier, which may be too easy, the precursor alone first goes on depositing at 175 °C in rev-vdW-DF2. Only bare C atoms and chains become graphite, so any other fragments can jam the face, and delay that by over 100 K."}, {"member": "Ru(dmbd)(CO)3", "note": "None up to 923 K in rev-vdW-DF2, r²SCAN+rVV10, optB88-vdW and RPBE. The precursor's carbon has no sink in the model's main runs, so any that stays shuts the face, and limits the growth by assumption. A lack of deposition by the precursor alone, or a window's upper end, is therefore no sign that it's stable. In the other limit, if its carbon can also become graphite with no barrier, which may be too easy, the precursor alone first goes on depositing at 175 °C in rev-vdW-DF2. Only bare C atoms and chains become graphite, so any other fragments can jam the face, and delay that by over 100 K."}, {"member": "Ru(tmm)(CO)3", "note": "None up to 923 K in rev-vdW-DF2, r²SCAN+rVV10, optB88-vdW and RPBE. The precursor's carbon has no sink in the model's main runs, so any that stays shuts the face, and limits the growth by assumption. A lack of deposition by the precursor alone, or a window's upper end, is therefore no sign that it's stable. In the other limit, if its carbon can also become graphite with no barrier, which may be too easy, the precursor alone first goes on depositing at 150 °C in rev-vdW-DF2. Only bare C atoms and chains become graphite, so any other fragments can jam the face, and delay that by over 100 K."}, {"member": "Ru3(CO)12", "note": "None up to 923 K in rev-vdW-DF2, r²SCAN+rVV10, optB88-vdW and RPBE. Any metal from the precursor by itself grows at this compound face's rates, though it would soon cover the face, so such growth may be false. The precursor's carbon has no sink in the model's main runs, so any that stays shuts the face, and limits the growth by assumption. A lack of deposition by the precursor alone, or a window's upper end, is therefore no sign that it's stable. In the other limit, if its carbon can also become graphite with no barrier, which may be too easy, the precursor alone first goes on depositing at 150 °C in rev-vdW-DF2. Only bare C atoms and chains become graphite, so any other fragments can jam the face, and delay that by over 100 K."}, {"member": "RuCl4", "note": "None up to 923 K in rev-vdW-DF2, r²SCAN+rVV10, optB88-vdW and RPBE. Any metal from the precursor by itself grows at this compound face's rates, though it would soon cover the face, so such growth may be false. RuCl3 (which is assumed to be as volatile as RuI3) leaves as fast as its vapour pressure in the model allows at 400 to 600 °C in rev-vdW-DF2; 350 to 600 °C in r²SCAN+rVV10; 425 to 650 °C in optB88-vdW. That rate is an upper bound, and the pressure can be several powers of ten off, so any etching, onset or end of growth there is unsure. Each functional takes free RuCl4 at its own lowest spin, with 0 unpaired electrons in rev-vdW-DF2, but 4 in r²SCAN+rVV10. On the face they all began from rev-vdW-DF2's spin, so one that favours another may bind it too weakly, by up to several tenths of an eV. Growth counts as self-limited at 500 to 625 °C in r²SCAN+rVV10, though it's unlimited at a lower temperature. Only thresholds tell the two apart, so it may still rise in step with the dose. "}, {"member": "RuCp2", "note": "None up to 923 K in optB88-vdW and RPBE. With shared crowding, none. The cycles already deposit from 698 K in optB88-vdW (solid C), and only the favouring of that solid keeps this from counting. How much of it would form wasn't calculated. The precursor's carbon has no sink in the model's main runs, so any that stays shuts the face, and limits the growth by assumption. A lack of deposition by the precursor alone, or a window's upper end, is therefore no sign that it's stable. In the other limit, if its carbon can also become graphite with no barrier, which may be too easy, the precursor alone first goes on depositing at 250 °C in rev-vdW-DF2. Only bare C atoms and chains become graphite, so any other fragments can jam the face, and delay that by over 100 K. At 300 °C in optB88-vdW the cycles don't settle, but swing, and their mean is given. Such swings need the model's uniform layer, and may not be real.", "rev-vdW-DF2": 698.0, "r²SCAN+rVV10": 773.0}, {"member": "RuF5", "note": "None up to 923 K in rev-vdW-DF2, r²SCAN+rVV10, optB88-vdW and RPBE. AlCl2F or AlF or AlF3 or RuF4 (which is assumed to be as volatile as RhF4) leaves as fast as its vapour pressure in the model allows at 100 to 125 and 375 °C in rev-vdW-DF2; 175 to 200, 425 and 500 °C in r²SCAN+rVV10; 150 to 175 and 425 °C in optB88-vdW; 150 °C in RPBE. That rate is an upper bound, and the pressure can be several powers of ten off, so any etching, onset or end of growth there is unsure. "}, {"member": "RuH2(PF3)4", "note": "None up to 923 K in rev-vdW-DF2, r²SCAN+rVV10, optB88-vdW and RPBE. Any metal from the precursor by itself grows at this compound face's rates, though it would soon cover the face, so such growth may be false. AlCl2F leaves as fast as its vapour pressure in the model allows at 150 °C in optB88-vdW. That rate is an upper bound, and the pressure can be several powers of ten off, so any etching, onset or end of growth there is unsure. Growth counts as self-limited at 525 to 650 °C in rev-vdW-DF2; 575 to 650 °C in r²SCAN+rVV10; 650 °C in optB88-vdW, though it's unlimited at a lower temperature. Only thresholds tell the two apart, so it may still rise in step with the dose."}, {"member": "RuO4", "note": "None up to 923 K in rev-vdW-DF2, r²SCAN+rVV10, optB88-vdW and RPBE. RuO3 leaves as fast as its vapour pressure in the model allows at 425 to 450 °C in rev-vdW-DF2; 625 to 650 °C in r²SCAN+rVV10; 450 to 475 and 525 °C in optB88-vdW. That rate is an upper bound, and the pressure can be several powers of ten off, so any etching, onset or end of growth there is unsure. Near or below the simulated amounts of O*, DFT's layers rebuild the face or react, so their saturation is unsure, and a real face may go on reacting."}, {"member": "[RuCl2(CO)3]2", "note": "None up to 923 K in rev-vdW-DF2, r²SCAN+rVV10, optB88-vdW and RPBE. Any metal from the precursor by itself grows at this compound face's rates, though it would soon cover the face, so such growth may be false. The precursor's carbon has no sink in the model's main runs, so any that stays shuts the face, and limits the growth by assumption. A lack of deposition by the precursor alone, or a window's upper end, is therefore no sign that it's stable. In the other limit, if its carbon can also become graphite with no barrier, which may be too easy, the precursor alone first goes on depositing at 300 °C in rev-vdW-DF2. Only bare C atoms and chains become graphite, so any other fragments can jam the face, and delay that by over 100 K. RuCl3 (which is assumed to be as volatile as RuI3) leaves as fast as its vapour pressure in the model allows at 425 to 525 °C in rev-vdW-DF2; 375 to 625 °C in r²SCAN+rVV10; 425 to 500 °C in optB88-vdW. That rate is an upper bound, and the pressure can be several powers of ten off, so any etching, onset or end of growth there is unsure."}], "agreement": {"margin": 25.0, "all methods": {"on_each_member's_sign": {"agree": 5, "disagree": 0}, "on_each_pair's_order": {"agree": 1, "disagree": 0, "too_close_to_tell": 9}}, "r²SCAN+rVV10 against rev-vdW-DF2": {"on_each_member's_sign": {"agree": 5, "disagree": 0}, "on_each_pair's_order": {"agree": 1, "disagree": 0, "too_close_to_tell": 9}, "mean_difference": 65.0, "mean_absolute_difference_as_percent_of_the_mean_size": 9.3, "mean_absolute_difference_in_changes_between_members_as_percent_of_their_mean_size": null}}}, {"quantity": "the lowest temperature at which the precursor by itself goes on depositing its metal, or a carbide, nitride, oxide or phosphide of it, in K", "methods_and_checks": ["Our own mean-field simulations of thermal ALD on one face of the film, every 25 °C from 50 to 650 °C, with rate constants from plane-wave DFT: rev-vdW-DF2's structures and vibrations, and each functional's single points. Doses are 10 Pa of the precursor for 2 s and 100 Pa of each co-reactant for 10 s. optB88-vdW is close kin to rev-vdW-DF2, and RPBE has no dispersion, which can give a molecule a false barrier to landing. The model has only the film's own surface and buries free carbon only where a quantity says so, so it can miss the decomposition that ends a real window. It assumes that by-products never return, so that an uphill cycle can run, that a dose of Si or B limits itself, and that just one layer of a compound film can react in a cycle, and mixes freely. It also assumes that H and a co-reactant's own species don't crowd the precursor's, though in DFT's layers they do. Many windows rest on that, so a note gives rev-vdW-DF2's value with shared crowding where it differs. Each cycle has its own list of steps, whose choice can change a carbon-bearing precursor's growth hundreds of times, and decide whether there is any. A full layer can jam, since a step's products need their whole size in it, which can give a false lack of growth. Growth can be very sensitive to those sizes: making one residue 7% smaller cut one cycle's a hundredfold, and giving fragments that differ only in H their own sizes, in place of one, moved some onsets by over 200 K, in several functionals alike. Growth counts as the film's where it's near its composition, the precursor doesn't go on depositing with its residues, and no one foreign solid stays favoured, with over one atom a nm² of its foreign elements on the face, through all the doses (in unlimited growth, the precursor's) of the last cycle, or of most of the last ones where they swing. One usually is after some dose, so a real film may be impure. Growth doesn't count as self-limited where a longer dose of the precursor, or of a co-reactant with Al or Zn, was found to raise the deposit steeply, to several layers. All four functionals put every checked deposition from a halide, a carbonyl or RuO4 too far uphill, by about half of its enthalpy's mean size, so a lack of growth, or etching, may be false even where they agree. This model missed our pass mark against published processes (70% of each outcome right, and temperatures within 50 K, better than guessing their median and 75% in order). So did an earlier version, whose cases guided its changes. It ran at its own doses, on flat faces, and is fitted to no case, but wasn't built blind to any. Growth counted, self-limited or not, at any temperature that the paper tried, unless one foreign solid stayed favoured. The figures are rev-vdW-DF2's. Its new cases are too few for a pass. Of 6 processes that grew the metal, it grew it in 3, but all of those are just old cases with one more dose. In 6 that grew an oxide or a nitride, it grew no metal, but nothing else either. For 7 precursors, its temperatures of decomposition were a mean 219 K from the published ones (42% of the absolute temperature; +162 K with its sign), or 120 K (23%; +40 K) if their carbon can become graphite, against 85 K for guessing their median. Many of the published ones are only upper bounds, and one is disputed. On the old cases, which are no test of the changes, it grew the metal in 19 of the 24 that did (RPBE in 4, and rev-vdW-DF2 in 2 if every adsorbate crowds every other), and wrongly in 3 of the 11 that didn't. It was off by 78 K (16%; +58 K) in 18 lowest reported temperatures of growth, against 47 K for guessing, and by 267 K (50%; +255 K) in 8 of decomposition, or 126 K (24%; +37 K) with graphite, against 86 K. Temperatures outside 50 to 650 °C count as those ends, and without graphite 9 of the 15 precursors didn't decompose below 650 °C. Most of the processes that grew the metal burn the ligands of Ru, Rh or Ir, and none confirms the model's growth from a chloride, or of a silicide or an aluminide. The model also missed our pass mark on published processes for Co, Cu, Ni, Pt, W and four nitrides, with no silicide or aluminide among them. They were listed beforehand, but the model was then changed after runs on closely related cycles, and a few weren't calculated. In rev-vdW-DF2 it grew the metal in 13 of 15 that did (7 if every adsorbate crowds every other, and 4 in RPBE), though two of those were only a Cu precursor's own decomposition. The count stayed at 13 until more of nitrogen's steps were added, which made it 14, but that came after these results had been seen, so the gain is no test. It grew the metal in just 2 of 12 more that had been set aside as poorer tests. It grew a conducting nitride in 2 of 10 that did, and only from 450 °C. Of 28 that gave an oxide, another nitride or nothing, it wrongly grew the conductor in 11 (4 with that crowding), and nothing in 14. With O₂ or O₃ as the only co-reactant, all 12 processes of Co, Cu, Ni and W really gave oxides, but it gave the metal in 7. It was off by a mean 122 K (23% of the absolute temperature; +89 K with its sign) in 11 lowest reported temperatures of growth, most of all on the nitrides, against 79 K for guessing their median. In 11 temperatures of decomposition, many only bounds and none on Cu or Ni, it was off by 264 K (51%; +264 K), or 135 K (26%; +84 K) with graphite, against 66 K. Those figures count as 650 °C the 2 that didn't grow below that, and the 7 that didn't decompose (1 with graphite)."], "members": [{"member": "Ru(C6H6)(chd)", "note": "No temperature can be given in rev-vdW-DF2, r²SCAN+rVV10, optB88-vdW and RPBE. The precursor's carbon has no sink in the model's main runs, so any that stays shuts the face, and limits the growth by assumption. A lack of deposition by the precursor alone, or a window's upper end, is therefore no sign that it's stable. In the other limit, if its carbon can also become graphite with no barrier, which may be too easy, the precursor alone first goes on depositing at 250 °C in rev-vdW-DF2. Only bare C atoms and chains become graphite, so any other fragments can jam the face, and delay that by over 100 K."}, {"member": "Ru(CO)5", "note": "Perhaps lower in RPBE. Any metal from the precursor by itself grows at this compound face's rates, though it would soon cover the face, so such growth may be false. The precursor's carbon has no sink in the model's main runs, so any that stays shuts the face, and limits the growth by assumption. A lack of deposition by the precursor alone, or a window's upper end, is therefore no sign that it's stable. In the other limit, if its carbon can also become graphite with no barrier, which may be too easy, the precursor alone first goes on depositing at 125 °C in rev-vdW-DF2. Only bare C atoms and chains become graphite, so any other fragments can jam the face, and delay that by over 100 K.", "rev-vdW-DF2": 398.0, "r²SCAN+rVV10": 423.0, "optB88-vdW": 373.0, "RPBE": 323.0}, {"member": "Ru(EtCp)2", "note": "No temperature can be given in rev-vdW-DF2, r²SCAN+rVV10, optB88-vdW and RPBE. The precursor's carbon has no sink in the model's main runs, so any that stays shuts the face, and limits the growth by assumption. A lack of deposition by the precursor alone, or a window's upper end, is therefore no sign that it's stable. In the other limit, if its carbon can also become graphite with no barrier, which may be too easy, the precursor alone first goes on depositing at 225 °C in rev-vdW-DF2. Only bare C atoms and chains become graphite, so any other fragments can jam the face, and delay that by over 100 K."}, {"member": "Ru(Me-amd)2(CO)2", "note": "No temperature can be given in rev-vdW-DF2, r²SCAN+rVV10, optB88-vdW and RPBE. As the precursor lands, a ligand already lets go of much of its hold on the metal, so its binding includes that, and its first barriers aren't those of the whole molecule. Whether a search finds such a form is partly chance, and can make similar precursors' binding differ by over 2 eV. The precursor's carbon has no sink in the model's main runs, so any that stays shuts the face, and limits the growth by assumption. A lack of deposition by the precursor alone, or a window's upper end, is therefore no sign that it's stable. In the other limit, if its carbon can also become graphite with no barrier, which may be too easy, the precursor alone first goes on depositing at 200 °C in rev-vdW-DF2. Only bare C atoms and chains become graphite, so any other fragments can jam the face, and delay that by over 100 K."}, {"member": "Ru(acac)2(CO)2", "note": "No temperature can be given in rev-vdW-DF2, r²SCAN+rVV10, optB88-vdW and RPBE. The precursor's carbon has no sink in the model's main runs, so any that stays shuts the face, and limits the growth by assumption. A lack of deposition by the precursor alone, or a window's upper end, is therefore no sign that it's stable. In the other limit, if its carbon can also become graphite with no barrier, which may be too easy, the precursor alone first goes on depositing at 450 °C in rev-vdW-DF2. Only bare C atoms and chains become graphite, so any other fragments can jam the face, and delay that by over 100 K."}, {"member": "Ru(acac)3", "note": "No temperature can be given in rev-vdW-DF2, r²SCAN+rVV10, optB88-vdW and RPBE. As the precursor lands, a ligand already lets go of much of its hold on the metal, so its binding includes that, and its first barriers aren't those of the whole molecule. Whether a search finds such a form is partly chance, and can make similar precursors' binding differ by over 2 eV. The precursor's carbon has no sink in the model's main runs, so any that stays shuts the face, and limits the growth by assumption. A lack of deposition by the precursor alone, or a window's upper end, is therefore no sign that it's stable. In the other limit, if its carbon can also become graphite with no barrier, which may be too easy, the precursor alone first goes on depositing at 500 °C in rev-vdW-DF2. Only bare C atoms and chains become graphite, so any other fragments can jam the face, and delay that by over 100 K."}, {"member": "Ru(chd)(CO)3", "note": "Any metal from the precursor by itself grows at this compound face's rates, though it would soon cover the face, so such growth may be false. The precursor's carbon has no sink in the model's main runs, so any that stays shuts the face, and limits the growth by assumption. A lack of deposition by the precursor alone, or a window's upper end, is therefore no sign that it's stable. In the other limit, if its carbon can also become graphite with no barrier, which may be too easy, the precursor alone first goes on depositing at 175 °C in rev-vdW-DF2. Only bare C atoms and chains become graphite, so any other fragments can jam the face, and delay that by over 100 K.", "rev-vdW-DF2": 473.0, "r²SCAN+rVV10": 498.0, "optB88-vdW": 423.0, "RPBE": 448.0}, {"member": "Ru(dmbd)(CO)3", "note": "No temperature can be given in rev-vdW-DF2, r²SCAN+rVV10, optB88-vdW and RPBE. The precursor's carbon has no sink in the model's main runs, so any that stays shuts the face, and limits the growth by assumption. A lack of deposition by the precursor alone, or a window's upper end, is therefore no sign that it's stable. In the other limit, if its carbon can also become graphite with no barrier, which may be too easy, the precursor alone first goes on depositing at 175 °C in rev-vdW-DF2. Only bare C atoms and chains become graphite, so any other fragments can jam the face, and delay that by over 100 K."}, {"member": "Ru(tmm)(CO)3", "note": "No temperature can be given in rev-vdW-DF2, r²SCAN+rVV10, optB88-vdW and RPBE. The precursor's carbon has no sink in the model's main runs, so any that stays shuts the face, and limits the growth by assumption. A lack of deposition by the precursor alone, or a window's upper end, is therefore no sign that it's stable. In the other limit, if its carbon can also become graphite with no barrier, which may be too easy, the precursor alone first goes on depositing at 150 °C in rev-vdW-DF2. Only bare C atoms and chains become graphite, so any other fragments can jam the face, and delay that by over 100 K."}, {"member": "Ru3(CO)12", "note": "Perhaps lower in RPBE. Any metal from the precursor by itself grows at this compound face's rates, though it would soon cover the face, so such growth may be false. The precursor's carbon has no sink in the model's main runs, so any that stays shuts the face, and limits the growth by assumption. A lack of deposition by the precursor alone, or a window's upper end, is therefore no sign that it's stable. In the other limit, if its carbon can also become graphite with no barrier, which may be too easy, the precursor alone first goes on depositing at 150 °C in rev-vdW-DF2. Only bare C atoms and chains become graphite, so any other fragments can jam the face, and delay that by over 100 K.", "rev-vdW-DF2": 423.0, "r²SCAN+rVV10": 473.0, "optB88-vdW": 398.0, "RPBE": 323.0}, {"member": "RuCl4", "note": "Any metal from the precursor by itself grows at this compound face's rates, though it would soon cover the face, so such growth may be false. RuCl3 (which is assumed to be as volatile as RuI3) leaves as fast as its vapour pressure in the model allows at 400 to 600 °C in rev-vdW-DF2; 350 to 600 °C in r²SCAN+rVV10; 425 to 650 °C in optB88-vdW. That rate is an upper bound, and the pressure can be several powers of ten off, so any etching, onset or end of growth there is unsure. Each functional takes free RuCl4 at its own lowest spin, with 0 unpaired electrons in rev-vdW-DF2, but 4 in r²SCAN+rVV10. On the face they all began from rev-vdW-DF2's spin, so one that favours another may bind it too weakly, by up to several tenths of an eV.", "rev-vdW-DF2": 523.0, "r²SCAN+rVV10": 598.0, "optB88-vdW": 523.0, "RPBE": 698.0}, {"member": "RuCp2", "note": "No temperature can be given in rev-vdW-DF2, r²SCAN+rVV10, optB88-vdW and RPBE. The precursor's carbon has no sink in the model's main runs, so any that stays shuts the face, and limits the growth by assumption. A lack of deposition by the precursor alone, or a window's upper end, is therefore no sign that it's stable. In the other limit, if its carbon can also become graphite with no barrier, which may be too easy, the precursor alone first goes on depositing at 250 °C in rev-vdW-DF2. Only bare C atoms and chains become graphite, so any other fragments can jam the face, and delay that by over 100 K."}, {"member": "RuF5", "note": "None up to 923 K in rev-vdW-DF2, r²SCAN+rVV10, optB88-vdW and RPBE. AlF or AlF3 leaves as fast as its vapour pressure in the model allows at 375 °C in rev-vdW-DF2; 425 and 500 °C in r²SCAN+rVV10; 425 °C in optB88-vdW; 150 °C in RPBE. That rate is an upper bound, and the pressure can be several powers of ten off, so any etching, onset or end of growth there is unsure."}, {"member": "RuH2(PF3)4", "note": "None up to 923 K in RPBE. With shared crowding, 623 K. Any metal from the precursor by itself grows at this compound face's rates, though it would soon cover the face, so such growth may be false.", "rev-vdW-DF2": 398.0, "r²SCAN+rVV10": 448.0, "optB88-vdW": 373.0}, {"member": "RuO4", "note": "None up to 923 K in rev-vdW-DF2, r²SCAN+rVV10, optB88-vdW and RPBE. RuO3 leaves as fast as its vapour pressure in the model allows at 425 to 450 °C in rev-vdW-DF2; 625 to 650 °C in r²SCAN+rVV10; 450 to 475 and 525 °C in optB88-vdW. That rate is an upper bound, and the pressure can be several powers of ten off, so any etching, onset or end of growth there is unsure. Near or below the simulated amounts of O*, DFT's layers rebuild the face or react, so their saturation is unsure, and a real face may go on reacting."}, {"member": "[RuCl2(CO)3]2", "note": "Any metal from the precursor by itself grows at this compound face's rates, though it would soon cover the face, so such growth may be false. The precursor's carbon has no sink in the model's main runs, so any that stays shuts the face, and limits the growth by assumption. A lack of deposition by the precursor alone, or a window's upper end, is therefore no sign that it's stable. In the other limit, if its carbon can also become graphite with no barrier, which may be too easy, the precursor alone first goes on depositing at 300 °C in rev-vdW-DF2. Only bare C atoms and chains become graphite, so any other fragments can jam the face, and delay that by over 100 K. RuCl3 (which is assumed to be as volatile as RuI3) leaves as fast as its vapour pressure in the model allows at 425 to 525 °C in rev-vdW-DF2; 375 to 625 °C in r²SCAN+rVV10; 425 to 500 °C in optB88-vdW. That rate is an upper bound, and the pressure can be several powers of ten off, so any etching, onset or end of growth there is unsure.", "rev-vdW-DF2": 573.0, "r²SCAN+rVV10": 648.0, "optB88-vdW": 598.0, "RPBE": 523.0}], "agreement": {"margin": 25.0, "all methods but RPBE": {"on_each_member's_sign": {"agree": 6, "disagree": 0}, "on_each_pair's_order": {"agree": 11, "disagree": 0, "too_close_to_tell": 4}}, "all methods": {"on_each_member's_sign": {"agree": 6, "disagree": 0}, "on_each_pair's_order": {"agree": 10, "disagree": 1, "too_close_to_tell": 4}}, "r²SCAN+rVV10 against rev-vdW-DF2": {"on_each_member's_sign": {"agree": 6, "disagree": 0}, "on_each_pair's_order": {"agree": 11, "disagree": 0, "too_close_to_tell": 4}, "mean_difference": 50.0, "mean_absolute_difference_as_percent_of_the_mean_size": 10.8, "mean_absolute_difference_in_changes_between_members_as_percent_of_their_mean_size": 30.8}, "optB88-vdW against rev-vdW-DF2": {"on_each_member's_sign": {"agree": 6, "disagree": 0}, "on_each_pair's_order": {"agree": 11, "disagree": 0, "too_close_to_tell": 4}, "mean_difference": -16.7, "mean_absolute_difference_as_percent_of_the_mean_size": 5.4, "mean_absolute_difference_in_changes_between_members_as_percent_of_their_mean_size": 34.6}, "RPBE against rev-vdW-DF2": {"on_each_member's_sign": {"agree": 5, "disagree": 0}, "on_each_pair's_order": {"agree": 8, "disagree": 1, "too_close_to_tell": 1}, "mean_difference": -15.0, "mean_absolute_difference_as_percent_of_the_mean_size": 17.8, "mean_absolute_difference_in_changes_between_members_as_percent_of_their_mean_size": 133.3}}}, {"quantity": "the lowest temperature at which one dose of the precursor by itself leaves a C atom a nm² in broken ligands, in K", "methods_and_checks": ["Our own mean-field simulations of thermal ALD on one face of the film, every 25 °C from 50 to 650 °C, with rate constants from plane-wave DFT: rev-vdW-DF2's structures and vibrations, and each functional's single points. Doses are 10 Pa of the precursor for 2 s and 100 Pa of each co-reactant for 10 s. optB88-vdW is close kin to rev-vdW-DF2, and RPBE has no dispersion, which can give a molecule a false barrier to landing. The model has only the film's own surface and buries free carbon only where a quantity says so, so it can miss the decomposition that ends a real window. It assumes that by-products never return, so that an uphill cycle can run, that a dose of Si or B limits itself, and that just one layer of a compound film can react in a cycle, and mixes freely. It also assumes that H and a co-reactant's own species don't crowd the precursor's, though in DFT's layers they do. Many windows rest on that, so a note gives rev-vdW-DF2's value with shared crowding where it differs. Each cycle has its own list of steps, whose choice can change a carbon-bearing precursor's growth hundreds of times, and decide whether there is any. A full layer can jam, since a step's products need their whole size in it, which can give a false lack of growth. Growth can be very sensitive to those sizes: making one residue 7% smaller cut one cycle's a hundredfold, and giving fragments that differ only in H their own sizes, in place of one, moved some onsets by over 200 K, in several functionals alike. Growth counts as the film's where it's near its composition, the precursor doesn't go on depositing with its residues, and no one foreign solid stays favoured, with over one atom a nm² of its foreign elements on the face, through all the doses (in unlimited growth, the precursor's) of the last cycle, or of most of the last ones where they swing. One usually is after some dose, so a real film may be impure. Growth doesn't count as self-limited where a longer dose of the precursor, or of a co-reactant with Al or Zn, was found to raise the deposit steeply, to several layers. All four functionals put every checked deposition from a halide, a carbonyl or RuO4 too far uphill, by about half of its enthalpy's mean size, so a lack of growth, or etching, may be false even where they agree. This model missed our pass mark against published processes (70% of each outcome right, and temperatures within 50 K, better than guessing their median and 75% in order). So did an earlier version, whose cases guided its changes. It ran at its own doses, on flat faces, and is fitted to no case, but wasn't built blind to any. Growth counted, self-limited or not, at any temperature that the paper tried, unless one foreign solid stayed favoured. The figures are rev-vdW-DF2's. Its new cases are too few for a pass. Of 6 processes that grew the metal, it grew it in 3, but all of those are just old cases with one more dose. In 6 that grew an oxide or a nitride, it grew no metal, but nothing else either. For 7 precursors, its temperatures of decomposition were a mean 219 K from the published ones (42% of the absolute temperature; +162 K with its sign), or 120 K (23%; +40 K) if their carbon can become graphite, against 85 K for guessing their median. Many of the published ones are only upper bounds, and one is disputed. On the old cases, which are no test of the changes, it grew the metal in 19 of the 24 that did (RPBE in 4, and rev-vdW-DF2 in 2 if every adsorbate crowds every other), and wrongly in 3 of the 11 that didn't. It was off by 78 K (16%; +58 K) in 18 lowest reported temperatures of growth, against 47 K for guessing, and by 267 K (50%; +255 K) in 8 of decomposition, or 126 K (24%; +37 K) with graphite, against 86 K. Temperatures outside 50 to 650 °C count as those ends, and without graphite 9 of the 15 precursors didn't decompose below 650 °C. Most of the processes that grew the metal burn the ligands of Ru, Rh or Ir, and none confirms the model's growth from a chloride, or of a silicide or an aluminide. The model also missed our pass mark on published processes for Co, Cu, Ni, Pt, W and four nitrides, with no silicide or aluminide among them. They were listed beforehand, but the model was then changed after runs on closely related cycles, and a few weren't calculated. In rev-vdW-DF2 it grew the metal in 13 of 15 that did (7 if every adsorbate crowds every other, and 4 in RPBE), though two of those were only a Cu precursor's own decomposition. The count stayed at 13 until more of nitrogen's steps were added, which made it 14, but that came after these results had been seen, so the gain is no test. It grew the metal in just 2 of 12 more that had been set aside as poorer tests. It grew a conducting nitride in 2 of 10 that did, and only from 450 °C. Of 28 that gave an oxide, another nitride or nothing, it wrongly grew the conductor in 11 (4 with that crowding), and nothing in 14. With O₂ or O₃ as the only co-reactant, all 12 processes of Co, Cu, Ni and W really gave oxides, but it gave the metal in 7. It was off by a mean 122 K (23% of the absolute temperature; +89 K with its sign) in 11 lowest reported temperatures of growth, most of all on the nitrides, against 79 K for guessing their median. In 11 temperatures of decomposition, many only bounds and none on Cu or Ni, it was off by 264 K (51%; +264 K), or 135 K (26%; +84 K) with graphite, against 66 K. Those figures count as 650 °C the 2 that didn't grow below that, and the 7 that didn't decompose (1 with graphite)."], "members": [{"member": "Ru(C6H6)(chd)", "note": "None up to 923 K in RPBE. Perhaps lower in rev-vdW-DF2, r²SCAN+rVV10 and optB88-vdW. The precursor's carbon has no sink in the model's main runs, so any that stays shuts the face, and limits the growth by assumption. A lack of deposition by the precursor alone, or a window's upper end, is therefore no sign that it's stable. In the other limit, if its carbon can also become graphite with no barrier, which may be too easy, the precursor alone first goes on depositing at 250 °C in rev-vdW-DF2. Only bare C atoms and chains become graphite, so any other fragments can jam the face, and delay that by over 100 K.", "rev-vdW-DF2": 323.0, "r²SCAN+rVV10": 323.0, "optB88-vdW": 323.0}, {"member": "Ru(CO)5", "note": "Any metal from the precursor by itself grows at this compound face's rates, though it would soon cover the face, so such growth may be false. The precursor's carbon has no sink in the model's main runs, so any that stays shuts the face, and limits the growth by assumption. A lack of deposition by the precursor alone, or a window's upper end, is therefore no sign that it's stable. In the other limit, if its carbon can also become graphite with no barrier, which may be too easy, the precursor alone first goes on depositing at 125 °C in rev-vdW-DF2. Only bare C atoms and chains become graphite, so any other fragments can jam the face, and delay that by over 100 K.", "rev-vdW-DF2": 673.0, "r²SCAN+rVV10": 698.0, "optB88-vdW": 673.0, "RPBE": 848.0}, {"member": "Ru(EtCp)2", "note": "None up to 923 K in RPBE. Perhaps lower in rev-vdW-DF2, r²SCAN+rVV10 and optB88-vdW. The precursor's carbon has no sink in the model's main runs, so any that stays shuts the face, and limits the growth by assumption. A lack of deposition by the precursor alone, or a window's upper end, is therefore no sign that it's stable. In the other limit, if its carbon can also become graphite with no barrier, which may be too easy, the precursor alone first goes on depositing at 225 °C in rev-vdW-DF2. Only bare C atoms and chains become graphite, so any other fragments can jam the face, and delay that by over 100 K.", "rev-vdW-DF2": 323.0, "r²SCAN+rVV10": 323.0, "optB88-vdW": 323.0}, {"member": "Ru(Me-amd)2(CO)2", "note": "Perhaps lower in rev-vdW-DF2, r²SCAN+rVV10, optB88-vdW and RPBE. As the precursor lands, a ligand already lets go of much of its hold on the metal, so its binding includes that, and its first barriers aren't those of the whole molecule. Whether a search finds such a form is partly chance, and can make similar precursors' binding differ by over 2 eV. The precursor's carbon has no sink in the model's main runs, so any that stays shuts the face, and limits the growth by assumption. A lack of deposition by the precursor alone, or a window's upper end, is therefore no sign that it's stable. In the other limit, if its carbon can also become graphite with no barrier, which may be too easy, the precursor alone first goes on depositing at 200 °C in rev-vdW-DF2. Only bare C atoms and chains become graphite, so any other fragments can jam the face, and delay that by over 100 K.", "rev-vdW-DF2": 323.0, "r²SCAN+rVV10": 323.0, "optB88-vdW": 323.0, "RPBE": 323.0}, {"member": "Ru(acac)2(CO)2", "note": "None up to 923 K in RPBE. Perhaps lower in rev-vdW-DF2, r²SCAN+rVV10 and optB88-vdW. The precursor's carbon has no sink in the model's main runs, so any that stays shuts the face, and limits the growth by assumption. A lack of deposition by the precursor alone, or a window's upper end, is therefore no sign that it's stable. In the other limit, if its carbon can also become graphite with no barrier, which may be too easy, the precursor alone first goes on depositing at 450 °C in rev-vdW-DF2. Only bare C atoms and chains become graphite, so any other fragments can jam the face, and delay that by over 100 K.", "rev-vdW-DF2": 323.0, "r²SCAN+rVV10": 323.0, "optB88-vdW": 323.0}, {"member": "Ru(acac)3", "note": "None up to 923 K in RPBE. Perhaps lower in rev-vdW-DF2, r²SCAN+rVV10 and optB88-vdW. As the precursor lands, a ligand already lets go of much of its hold on the metal, so its binding includes that, and its first barriers aren't those of the whole molecule. Whether a search finds such a form is partly chance, and can make similar precursors' binding differ by over 2 eV. The precursor's carbon has no sink in the model's main runs, so any that stays shuts the face, and limits the growth by assumption. A lack of deposition by the precursor alone, or a window's upper end, is therefore no sign that it's stable. In the other limit, if its carbon can also become graphite with no barrier, which may be too easy, the precursor alone first goes on depositing at 500 °C in rev-vdW-DF2. Only bare C atoms and chains become graphite, so any other fragments can jam the face, and delay that by over 100 K.", "rev-vdW-DF2": 323.0, "r²SCAN+rVV10": 323.0, "optB88-vdW": 323.0}, {"member": "Ru(chd)(CO)3", "note": "Perhaps lower in rev-vdW-DF2 and optB88-vdW. Any metal from the precursor by itself grows at this compound face's rates, though it would soon cover the face, so such growth may be false. The precursor's carbon has no sink in the model's main runs, so any that stays shuts the face, and limits the growth by assumption. A lack of deposition by the precursor alone, or a window's upper end, is therefore no sign that it's stable. In the other limit, if its carbon can also become graphite with no barrier, which may be too easy, the precursor alone first goes on depositing at 175 °C in rev-vdW-DF2. Only bare C atoms and chains become graphite, so any other fragments can jam the face, and delay that by over 100 K.", "rev-vdW-DF2": 323.0, "r²SCAN+rVV10": 348.0, "optB88-vdW": 323.0, "RPBE": 348.0}, {"member": "Ru(dmbd)(CO)3", "note": "The precursor's carbon has no sink in the model's main runs, so any that stays shuts the face, and limits the growth by assumption. A lack of deposition by the precursor alone, or a window's upper end, is therefore no sign that it's stable. In the other limit, if its carbon can also become graphite with no barrier, which may be too easy, the precursor alone first goes on depositing at 175 °C in rev-vdW-DF2. Only bare C atoms and chains become graphite, so any other fragments can jam the face, and delay that by over 100 K.", "rev-vdW-DF2": 423.0, "r²SCAN+rVV10": 423.0, "optB88-vdW": 448.0, "RPBE": 398.0}, {"member": "Ru(tmm)(CO)3", "note": "Perhaps lower in rev-vdW-DF2, r²SCAN+rVV10, optB88-vdW and RPBE. The precursor's carbon has no sink in the model's main runs, so any that stays shuts the face, and limits the growth by assumption. A lack of deposition by the precursor alone, or a window's upper end, is therefore no sign that it's stable. In the other limit, if its carbon can also become graphite with no barrier, which may be too easy, the precursor alone first goes on depositing at 150 °C in rev-vdW-DF2. Only bare C atoms and chains become graphite, so any other fragments can jam the face, and delay that by over 100 K.", "rev-vdW-DF2": 323.0, "r²SCAN+rVV10": 323.0, "optB88-vdW": 323.0, "RPBE": 323.0}, {"member": "Ru3(CO)12", "note": "Any metal from the precursor by itself grows at this compound face's rates, though it would soon cover the face, so such growth may be false. The precursor's carbon has no sink in the model's main runs, so any that stays shuts the face, and limits the growth by assumption. A lack of deposition by the precursor alone, or a window's upper end, is therefore no sign that it's stable. In the other limit, if its carbon can also become graphite with no barrier, which may be too easy, the precursor alone first goes on depositing at 150 °C in rev-vdW-DF2. Only bare C atoms and chains become graphite, so any other fragments can jam the face, and delay that by over 100 K.", "rev-vdW-DF2": 673.0, "r²SCAN+rVV10": 698.0, "optB88-vdW": 673.0, "RPBE": 848.0}, {"member": "RuCp2", "note": "None up to 923 K in RPBE. Perhaps lower in rev-vdW-DF2, r²SCAN+rVV10 and optB88-vdW. The precursor's carbon has no sink in the model's main runs, so any that stays shuts the face, and limits the growth by assumption. A lack of deposition by the precursor alone, or a window's upper end, is therefore no sign that it's stable. In the other limit, if its carbon can also become graphite with no barrier, which may be too easy, the precursor alone first goes on depositing at 250 °C in rev-vdW-DF2. Only bare C atoms and chains become graphite, so any other fragments can jam the face, and delay that by over 100 K.", "rev-vdW-DF2": 323.0, "r²SCAN+rVV10": 323.0, "optB88-vdW": 323.0}, {"member": "[RuCl2(CO)3]2", "note": "None up to 923 K in rev-vdW-DF2, r²SCAN+rVV10, optB88-vdW and RPBE. Any metal from the precursor by itself grows at this compound face's rates, though it would soon cover the face, so such growth may be false. The precursor's carbon has no sink in the model's main runs, so any that stays shuts the face, and limits the growth by assumption. A lack of deposition by the precursor alone, or a window's upper end, is therefore no sign that it's stable. In the other limit, if its carbon can also become graphite with no barrier, which may be too easy, the precursor alone first goes on depositing at 300 °C in rev-vdW-DF2. Only bare C atoms and chains become graphite, so any other fragments can jam the face, and delay that by over 100 K. RuCl3 (which is assumed to be as volatile as RuI3) leaves as fast as its vapour pressure in the model allows at 425 to 525 °C in rev-vdW-DF2; 375 to 625 °C in r²SCAN+rVV10; 425 to 500 °C in optB88-vdW. That rate is an upper bound, and the pressure can be several powers of ten off, so any etching, onset or end of growth there is unsure."}], "agreement": {"margin": 25.0, "all methods but RPBE": {"on_each_member's_sign": {"agree": 11, "disagree": 0}, "on_each_pair's_order": {"agree": 26, "disagree": 0, "too_close_to_tell": 29}}, "all methods": {"on_each_member's_sign": {"agree": 11, "disagree": 0}, "on_each_pair's_order": {"agree": 26, "disagree": 0, "too_close_to_tell": 29}}, "r²SCAN+rVV10 against rev-vdW-DF2": {"on_each_member's_sign": {"agree": 11, "disagree": 0}, "on_each_pair's_order": {"agree": 26, "disagree": 0, "too_close_to_tell": 29}, "mean_difference": 6.82, "mean_absolute_difference_as_percent_of_the_mean_size": 1.7, "mean_absolute_difference_in_changes_between_members_as_percent_of_their_mean_size": 8.7}, "optB88-vdW against rev-vdW-DF2": {"on_each_member's_sign": {"agree": 11, "disagree": 0}, "on_each_pair's_order": {"agree": 26, "disagree": 0, "too_close_to_tell": 29}, "mean_difference": 2.27, "mean_absolute_difference_as_percent_of_the_mean_size": 0.6, "mean_absolute_difference_in_changes_between_members_as_percent_of_their_mean_size": 3.6}, "RPBE against rev-vdW-DF2": {"on_each_member's_sign": {"agree": 6, "disagree": 0}, "on_each_pair's_order": {"agree": 11, "disagree": 0, "too_close_to_tell": 4}, "mean_difference": 58.3, "mean_absolute_difference_as_percent_of_the_mean_size": 14.6, "mean_absolute_difference_in_changes_between_members_as_percent_of_their_mean_size": 53.4}}}, {"quantity": "the lowest temperature at which the precursor by itself goes on depositing if its carbon can also become graphite with no barrier, in K", "methods_and_checks": ["Our own mean-field simulations of thermal ALD on one face of the film, every 25 °C from 50 to 650 °C, with rate constants from plane-wave DFT: rev-vdW-DF2's structures and vibrations, and each functional's single points. Doses are 10 Pa of the precursor for 2 s and 100 Pa of each co-reactant for 10 s. optB88-vdW is close kin to rev-vdW-DF2, and RPBE has no dispersion, which can give a molecule a false barrier to landing. The model has only the film's own surface and buries free carbon only where a quantity says so, so it can miss the decomposition that ends a real window. It assumes that by-products never return, so that an uphill cycle can run, that a dose of Si or B limits itself, and that just one layer of a compound film can react in a cycle, and mixes freely. It also assumes that H and a co-reactant's own species don't crowd the precursor's, though in DFT's layers they do. Many windows rest on that, so a note gives rev-vdW-DF2's value with shared crowding where it differs. Each cycle has its own list of steps, whose choice can change a carbon-bearing precursor's growth hundreds of times, and decide whether there is any. A full layer can jam, since a step's products need their whole size in it, which can give a false lack of growth. Growth can be very sensitive to those sizes: making one residue 7% smaller cut one cycle's a hundredfold, and giving fragments that differ only in H their own sizes, in place of one, moved some onsets by over 200 K, in several functionals alike. Growth counts as the film's where it's near its composition, the precursor doesn't go on depositing with its residues, and no one foreign solid stays favoured, with over one atom a nm² of its foreign elements on the face, through all the doses (in unlimited growth, the precursor's) of the last cycle, or of most of the last ones where they swing. One usually is after some dose, so a real film may be impure. Growth doesn't count as self-limited where a longer dose of the precursor, or of a co-reactant with Al or Zn, was found to raise the deposit steeply, to several layers. All four functionals put every checked deposition from a halide, a carbonyl or RuO4 too far uphill, by about half of its enthalpy's mean size, so a lack of growth, or etching, may be false even where they agree. This model missed our pass mark against published processes (70% of each outcome right, and temperatures within 50 K, better than guessing their median and 75% in order). So did an earlier version, whose cases guided its changes. It ran at its own doses, on flat faces, and is fitted to no case, but wasn't built blind to any. Growth counted, self-limited or not, at any temperature that the paper tried, unless one foreign solid stayed favoured. The figures are rev-vdW-DF2's. Its new cases are too few for a pass. Of 6 processes that grew the metal, it grew it in 3, but all of those are just old cases with one more dose. In 6 that grew an oxide or a nitride, it grew no metal, but nothing else either. For 7 precursors, its temperatures of decomposition were a mean 219 K from the published ones (42% of the absolute temperature; +162 K with its sign), or 120 K (23%; +40 K) if their carbon can become graphite, against 85 K for guessing their median. Many of the published ones are only upper bounds, and one is disputed. On the old cases, which are no test of the changes, it grew the metal in 19 of the 24 that did (RPBE in 4, and rev-vdW-DF2 in 2 if every adsorbate crowds every other), and wrongly in 3 of the 11 that didn't. It was off by 78 K (16%; +58 K) in 18 lowest reported temperatures of growth, against 47 K for guessing, and by 267 K (50%; +255 K) in 8 of decomposition, or 126 K (24%; +37 K) with graphite, against 86 K. Temperatures outside 50 to 650 °C count as those ends, and without graphite 9 of the 15 precursors didn't decompose below 650 °C. Most of the processes that grew the metal burn the ligands of Ru, Rh or Ir, and none confirms the model's growth from a chloride, or of a silicide or an aluminide. The model also missed our pass mark on published processes for Co, Cu, Ni, Pt, W and four nitrides, with no silicide or aluminide among them. They were listed beforehand, but the model was then changed after runs on closely related cycles, and a few weren't calculated. In rev-vdW-DF2 it grew the metal in 13 of 15 that did (7 if every adsorbate crowds every other, and 4 in RPBE), though two of those were only a Cu precursor's own decomposition. The count stayed at 13 until more of nitrogen's steps were added, which made it 14, but that came after these results had been seen, so the gain is no test. It grew the metal in just 2 of 12 more that had been set aside as poorer tests. It grew a conducting nitride in 2 of 10 that did, and only from 450 °C. Of 28 that gave an oxide, another nitride or nothing, it wrongly grew the conductor in 11 (4 with that crowding), and nothing in 14. With O₂ or O₃ as the only co-reactant, all 12 processes of Co, Cu, Ni and W really gave oxides, but it gave the metal in 7. It was off by a mean 122 K (23% of the absolute temperature; +89 K with its sign) in 11 lowest reported temperatures of growth, most of all on the nitrides, against 79 K for guessing their median. In 11 temperatures of decomposition, many only bounds and none on Cu or Ni, it was off by 264 K (51%; +264 K), or 135 K (26%; +84 K) with graphite, against 66 K. Those figures count as 650 °C the 2 that didn't grow below that, and the 7 that didn't decompose (1 with graphite)."], "members": [{"member": "Ru(C6H6)(chd)", "note": "No temperature can be given in RPBE. With shared crowding, 598 K. The precursor's carbon has no sink in the model's main runs, so any that stays shuts the face, and limits the growth by assumption. A lack of deposition by the precursor alone, or a window's upper end, is therefore no sign that it's stable. In the other limit, if its carbon can also become graphite with no barrier, which may be too easy, the precursor alone first goes on depositing at 250 °C in rev-vdW-DF2. Only bare C atoms and chains become graphite, so any other fragments can jam the face, and delay that by over 100 K.", "rev-vdW-DF2": 523.0, "r²SCAN+rVV10": 473.0, "optB88-vdW": 573.0}, {"member": "Ru(CO)5", "note": "Perhaps lower in RPBE. Any metal from the precursor by itself grows at this compound face's rates, though it would soon cover the face, so such growth may be false. The precursor's carbon has no sink in the model's main runs, so any that stays shuts the face, and limits the growth by assumption. A lack of deposition by the precursor alone, or a window's upper end, is therefore no sign that it's stable. In the other limit, if its carbon can also become graphite with no barrier, which may be too easy, the precursor alone first goes on depositing at 125 °C in rev-vdW-DF2. Only bare C atoms and chains become graphite, so any other fragments can jam the face, and delay that by over 100 K.", "rev-vdW-DF2": 398.0, "r²SCAN+rVV10": 423.0, "optB88-vdW": 373.0, "RPBE": 323.0}, {"member": "Ru(EtCp)2", "note": "No temperature can be given in RPBE. The precursor's carbon has no sink in the model's main runs, so any that stays shuts the face, and limits the growth by assumption. A lack of deposition by the precursor alone, or a window's upper end, is therefore no sign that it's stable. In the other limit, if its carbon can also become graphite with no barrier, which may be too easy, the precursor alone first goes on depositing at 225 °C in rev-vdW-DF2. Only bare C atoms and chains become graphite, so any other fragments can jam the face, and delay that by over 100 K.", "rev-vdW-DF2": 498.0, "r²SCAN+rVV10": 573.0, "optB88-vdW": 498.0}, {"member": "Ru(Me-amd)2(CO)2", "note": "No temperature can be given in RPBE. As the precursor lands, a ligand already lets go of much of its hold on the metal, so its binding includes that, and its first barriers aren't those of the whole molecule. Whether a search finds such a form is partly chance, and can make similar precursors' binding differ by over 2 eV. The precursor's carbon has no sink in the model's main runs, so any that stays shuts the face, and limits the growth by assumption. A lack of deposition by the precursor alone, or a window's upper end, is therefore no sign that it's stable. In the other limit, if its carbon can also become graphite with no barrier, which may be too easy, the precursor alone first goes on depositing at 200 °C in rev-vdW-DF2. Only bare C atoms and chains become graphite, so any other fragments can jam the face, and delay that by over 100 K.", "rev-vdW-DF2": 473.0, "r²SCAN+rVV10": 498.0, "optB88-vdW": 473.0}, {"member": "Ru(acac)2(CO)2", "note": "No temperature can be given in RPBE. With shared crowding, 698 K. The precursor's carbon has no sink in the model's main runs, so any that stays shuts the face, and limits the growth by assumption. A lack of deposition by the precursor alone, or a window's upper end, is therefore no sign that it's stable. In the other limit, if its carbon can also become graphite with no barrier, which may be too easy, the precursor alone first goes on depositing at 450 °C in rev-vdW-DF2. Only bare C atoms and chains become graphite, so any other fragments can jam the face, and delay that by over 100 K.", "rev-vdW-DF2": 723.0, "r²SCAN+rVV10": 773.0, "optB88-vdW": 773.0}, {"member": "Ru(acac)3", "note": "No temperature can be given in RPBE. With shared crowding, 698 K. As the precursor lands, a ligand already lets go of much of its hold on the metal, so its binding includes that, and its first barriers aren't those of the whole molecule. Whether a search finds such a form is partly chance, and can make similar precursors' binding differ by over 2 eV. The precursor's carbon has no sink in the model's main runs, so any that stays shuts the face, and limits the growth by assumption. A lack of deposition by the precursor alone, or a window's upper end, is therefore no sign that it's stable. In the other limit, if its carbon can also become graphite with no barrier, which may be too easy, the precursor alone first goes on depositing at 500 °C in rev-vdW-DF2. Only bare C atoms and chains become graphite, so any other fragments can jam the face, and delay that by over 100 K.", "rev-vdW-DF2": 773.0, "r²SCAN+rVV10": 748.0, "optB88-vdW": 798.0}, {"member": "Ru(chd)(CO)3", "note": "Any metal from the precursor by itself grows at this compound face's rates, though it would soon cover the face, so such growth may be false. The precursor's carbon has no sink in the model's main runs, so any that stays shuts the face, and limits the growth by assumption. A lack of deposition by the precursor alone, or a window's upper end, is therefore no sign that it's stable. In the other limit, if its carbon can also become graphite with no barrier, which may be too easy, the precursor alone first goes on depositing at 175 °C in rev-vdW-DF2. Only bare C atoms and chains become graphite, so any other fragments can jam the face, and delay that by over 100 K.", "rev-vdW-DF2": 448.0, "r²SCAN+rVV10": 473.0, "optB88-vdW": 423.0, "RPBE": 448.0}, {"member": "Ru(dmbd)(CO)3", "note": "The precursor's carbon has no sink in the model's main runs, so any that stays shuts the face, and limits the growth by assumption. A lack of deposition by the precursor alone, or a window's upper end, is therefore no sign that it's stable. In the other limit, if its carbon can also become graphite with no barrier, which may be too easy, the precursor alone first goes on depositing at 175 °C in rev-vdW-DF2. Only bare C atoms and chains become graphite, so any other fragments can jam the face, and delay that by over 100 K.", "rev-vdW-DF2": 448.0, "r²SCAN+rVV10": 473.0, "optB88-vdW": 448.0, "RPBE": 523.0}, {"member": "Ru(tmm)(CO)3", "note": "With shared crowding, 448 K. The precursor's carbon has no sink in the model's main runs, so any that stays shuts the face, and limits the growth by assumption. A lack of deposition by the precursor alone, or a window's upper end, is therefore no sign that it's stable. In the other limit, if its carbon can also become graphite with no barrier, which may be too easy, the precursor alone first goes on depositing at 150 °C in rev-vdW-DF2. Only bare C atoms and chains become graphite, so any other fragments can jam the face, and delay that by over 100 K.", "rev-vdW-DF2": 423.0, "r²SCAN+rVV10": 423.0, "optB88-vdW": 423.0, "RPBE": 423.0}, {"member": "Ru3(CO)12", "note": "Perhaps lower in RPBE. Any metal from the precursor by itself grows at this compound face's rates, though it would soon cover the face, so such growth may be false. The precursor's carbon has no sink in the model's main runs, so any that stays shuts the face, and limits the growth by assumption. A lack of deposition by the precursor alone, or a window's upper end, is therefore no sign that it's stable. In the other limit, if its carbon can also become graphite with no barrier, which may be too easy, the precursor alone first goes on depositing at 150 °C in rev-vdW-DF2. Only bare C atoms and chains become graphite, so any other fragments can jam the face, and delay that by over 100 K.", "rev-vdW-DF2": 423.0, "r²SCAN+rVV10": 473.0, "optB88-vdW": 398.0, "RPBE": 323.0}, {"member": "RuCp2", "note": "No temperature can be given in RPBE. The precursor's carbon has no sink in the model's main runs, so any that stays shuts the face, and limits the growth by assumption. A lack of deposition by the precursor alone, or a window's upper end, is therefore no sign that it's stable. In the other limit, if its carbon can also become graphite with no barrier, which may be too easy, the precursor alone first goes on depositing at 250 °C in rev-vdW-DF2. Only bare C atoms and chains become graphite, so any other fragments can jam the face, and delay that by over 100 K.", "rev-vdW-DF2": 523.0, "r²SCAN+rVV10": 548.0, "optB88-vdW": 548.0}, {"member": "[RuCl2(CO)3]2", "note": "Any metal from the precursor by itself grows at this compound face's rates, though it would soon cover the face, so such growth may be false. The precursor's carbon has no sink in the model's main runs, so any that stays shuts the face, and limits the growth by assumption. A lack of deposition by the precursor alone, or a window's upper end, is therefore no sign that it's stable. In the other limit, if its carbon can also become graphite with no barrier, which may be too easy, the precursor alone first goes on depositing at 300 °C in rev-vdW-DF2. Only bare C atoms and chains become graphite, so any other fragments can jam the face, and delay that by over 100 K. RuCl3 (which is assumed to be as volatile as RuI3) leaves as fast as its vapour pressure in the model allows at 425 to 525 °C in rev-vdW-DF2; 375 to 625 °C in r²SCAN+rVV10; 425 to 500 °C in optB88-vdW. That rate is an upper bound, and the pressure can be several powers of ten off, so any etching, onset or end of growth there is unsure.", "rev-vdW-DF2": 573.0, "r²SCAN+rVV10": 648.0, "optB88-vdW": 598.0, "RPBE": 523.0}], "agreement": {"margin": 25.0, "all methods but RPBE": {"on_each_member's_sign": {"agree": 12, "disagree": 0}, "on_each_pair's_order": {"agree": 45, "disagree": 1, "too_close_to_tell": 20}}, "all methods": {"on_each_member's_sign": {"agree": 12, "disagree": 0}, "on_each_pair's_order": {"agree": 44, "disagree": 2, "too_close_to_tell": 20}}, "r²SCAN+rVV10 against rev-vdW-DF2": {"on_each_member's_sign": {"agree": 12, "disagree": 0}, "on_each_pair's_order": {"agree": 46, "disagree": 0, "too_close_to_tell": 20}, "mean_difference": 25.0, "mean_absolute_difference_as_percent_of_the_mean_size": 7.2, "mean_absolute_difference_in_changes_between_members_as_percent_of_their_mean_size": 32.4}, "optB88-vdW against rev-vdW-DF2": {"on_each_member's_sign": {"agree": 12, "disagree": 0}, "on_each_pair's_order": {"agree": 50, "disagree": 0, "too_close_to_tell": 16}, "mean_difference": 8.33, "mean_absolute_difference_as_percent_of_the_mean_size": 4.0, "mean_absolute_difference_in_changes_between_members_as_percent_of_their_mean_size": 24.1}, "RPBE against rev-vdW-DF2": {"on_each_member's_sign": {"agree": 6, "disagree": 0}, "on_each_pair's_order": {"agree": 6, "disagree": 0, "too_close_to_tell": 9}, "mean_difference": -25.0, "mean_absolute_difference_as_percent_of_the_mean_size": 11.1, "mean_absolute_difference_in_changes_between_members_as_percent_of_their_mean_size": 117.9}}}, {"quantity": "the width of the film's window of self-limited growth up to 400 °C, in K (25 for each temperature in it)", "methods_and_checks": ["Our own mean-field simulations of thermal ALD on one face of the film, every 25 °C from 50 to 650 °C, with rate constants from plane-wave DFT: rev-vdW-DF2's structures and vibrations, and each functional's single points. Doses are 10 Pa of the precursor for 2 s and 100 Pa of each co-reactant for 10 s. optB88-vdW is close kin to rev-vdW-DF2, and RPBE has no dispersion, which can give a molecule a false barrier to landing. The model has only the film's own surface and buries free carbon only where a quantity says so, so it can miss the decomposition that ends a real window. It assumes that by-products never return, so that an uphill cycle can run, that a dose of Si or B limits itself, and that just one layer of a compound film can react in a cycle, and mixes freely. It also assumes that H and a co-reactant's own species don't crowd the precursor's, though in DFT's layers they do. Many windows rest on that, so a note gives rev-vdW-DF2's value with shared crowding where it differs. Each cycle has its own list of steps, whose choice can change a carbon-bearing precursor's growth hundreds of times, and decide whether there is any. A full layer can jam, since a step's products need their whole size in it, which can give a false lack of growth. Growth can be very sensitive to those sizes: making one residue 7% smaller cut one cycle's a hundredfold, and giving fragments that differ only in H their own sizes, in place of one, moved some onsets by over 200 K, in several functionals alike. Growth counts as the film's where it's near its composition, the precursor doesn't go on depositing with its residues, and no one foreign solid stays favoured, with over one atom a nm² of its foreign elements on the face, through all the doses (in unlimited growth, the precursor's) of the last cycle, or of most of the last ones where they swing. One usually is after some dose, so a real film may be impure. Growth doesn't count as self-limited where a longer dose of the precursor, or of a co-reactant with Al or Zn, was found to raise the deposit steeply, to several layers. All four functionals put every checked deposition from a halide, a carbonyl or RuO4 too far uphill, by about half of its enthalpy's mean size, so a lack of growth, or etching, may be false even where they agree. This model missed our pass mark against published processes (70% of each outcome right, and temperatures within 50 K, better than guessing their median and 75% in order). So did an earlier version, whose cases guided its changes. It ran at its own doses, on flat faces, and is fitted to no case, but wasn't built blind to any. Growth counted, self-limited or not, at any temperature that the paper tried, unless one foreign solid stayed favoured. The figures are rev-vdW-DF2's. Its new cases are too few for a pass. Of 6 processes that grew the metal, it grew it in 3, but all of those are just old cases with one more dose. In 6 that grew an oxide or a nitride, it grew no metal, but nothing else either. For 7 precursors, its temperatures of decomposition were a mean 219 K from the published ones (42% of the absolute temperature; +162 K with its sign), or 120 K (23%; +40 K) if their carbon can become graphite, against 85 K for guessing their median. Many of the published ones are only upper bounds, and one is disputed. On the old cases, which are no test of the changes, it grew the metal in 19 of the 24 that did (RPBE in 4, and rev-vdW-DF2 in 2 if every adsorbate crowds every other), and wrongly in 3 of the 11 that didn't. It was off by 78 K (16%; +58 K) in 18 lowest reported temperatures of growth, against 47 K for guessing, and by 267 K (50%; +255 K) in 8 of decomposition, or 126 K (24%; +37 K) with graphite, against 86 K. Temperatures outside 50 to 650 °C count as those ends, and without graphite 9 of the 15 precursors didn't decompose below 650 °C. Most of the processes that grew the metal burn the ligands of Ru, Rh or Ir, and none confirms the model's growth from a chloride, or of a silicide or an aluminide. The model also missed our pass mark on published processes for Co, Cu, Ni, Pt, W and four nitrides, with no silicide or aluminide among them. They were listed beforehand, but the model was then changed after runs on closely related cycles, and a few weren't calculated. In rev-vdW-DF2 it grew the metal in 13 of 15 that did (7 if every adsorbate crowds every other, and 4 in RPBE), though two of those were only a Cu precursor's own decomposition. The count stayed at 13 until more of nitrogen's steps were added, which made it 14, but that came after these results had been seen, so the gain is no test. It grew the metal in just 2 of 12 more that had been set aside as poorer tests. It grew a conducting nitride in 2 of 10 that did, and only from 450 °C. Of 28 that gave an oxide, another nitride or nothing, it wrongly grew the conductor in 11 (4 with that crowding), and nothing in 14. With O₂ or O₃ as the only co-reactant, all 12 processes of Co, Cu, Ni and W really gave oxides, but it gave the metal in 7. It was off by a mean 122 K (23% of the absolute temperature; +89 K with its sign) in 11 lowest reported temperatures of growth, most of all on the nitrides, against 79 K for guessing their median. In 11 temperatures of decomposition, many only bounds and none on Cu or Ni, it was off by 264 K (51%; +264 K), or 135 K (26%; +84 K) with graphite, against 66 K. Those figures count as 650 °C the 2 that didn't grow below that, and the 7 that didn't decompose (1 with graphite)."], "members": [{"member": "Ru(C6H6)(chd)", "note": "The precursor's carbon has no sink in the model's main runs, so any that stays shuts the face, and limits the growth by assumption. A lack of deposition by the precursor alone, or a window's upper end, is therefore no sign that it's stable. In the other limit, if its carbon can also become graphite with no barrier, which may be too easy, the precursor alone first goes on depositing at 250 °C in rev-vdW-DF2. Only bare C atoms and chains become graphite, so any other fragments can jam the face, and delay that by over 100 K. At 250 °C in rev-vdW-DF2; 250 °C in r²SCAN+rVV10; 225 and 350 °C in optB88-vdW the cycles don't settle, but swing, and their mean is given. Such swings need the model's uniform layer, and may not be real.", "rev-vdW-DF2": 0.0, "r²SCAN+rVV10": 0.0, "optB88-vdW": 0.0, "RPBE": 0.0}, {"member": "Ru(CO)5", "note": "Any metal from the precursor by itself grows at this compound face's rates, though it would soon cover the face, so such growth may be false. The precursor's carbon has no sink in the model's main runs, so any that stays shuts the face, and limits the growth by assumption. A lack of deposition by the precursor alone, or a window's upper end, is therefore no sign that it's stable. In the other limit, if its carbon can also become graphite with no barrier, which may be too easy, the precursor alone first goes on depositing at 125 °C in rev-vdW-DF2. Only bare C atoms and chains become graphite, so any other fragments can jam the face, and delay that by over 100 K.", "rev-vdW-DF2": 0.0, "r²SCAN+rVV10": 0.0, "optB88-vdW": 0.0, "RPBE": 0.0}, {"member": "Ru(EtCp)2", "note": "With shared crowding, 0 K. The precursor's own deposition leaves 0 K of rev-vdW-DF2's window if its carbon can also become graphite with no barrier. At 400 °C rev-vdW-DF2 favours solid C after Ru(EtCp)2, by 0.56 eV an atom; and C after AlCl3, by 0.56 eV an atom. The model keeps such atoms on top, for another dose to remove, so a real film may be less pure, or that solid. The precursor's carbon has no sink in the model's main runs, so any that stays shuts the face, and limits the growth by assumption. A lack of deposition by the precursor alone, or a window's upper end, is therefore no sign that it's stable. In the other limit, if its carbon can also become graphite with no barrier, which may be too easy, the precursor alone first goes on depositing at 225 °C in rev-vdW-DF2. Only bare C atoms and chains become graphite, so any other fragments can jam the face, and delay that by over 100 K. At 225 to 275 °C in rev-vdW-DF2; 225 to 300 °C in optB88-vdW the cycles don't settle, but swing, and their mean is given. Such swings need the model's uniform layer, and may not be real.", "rev-vdW-DF2": 25.0, "r²SCAN+rVV10": 0.0, "optB88-vdW": 25.0, "RPBE": 0.0}, {"member": "Ru(Me-amd)2(CO)2", "note": "As the precursor lands, a ligand already lets go of much of its hold on the metal, so its binding includes that, and its first barriers aren't those of the whole molecule. Whether a search finds such a form is partly chance, and can make similar precursors' binding differ by over 2 eV. The precursor's carbon has no sink in the model's main runs, so any that stays shuts the face, and limits the growth by assumption. A lack of deposition by the precursor alone, or a window's upper end, is therefore no sign that it's stable. In the other limit, if its carbon can also become graphite with no barrier, which may be too easy, the precursor alone first goes on depositing at 200 °C in rev-vdW-DF2. Only bare C atoms and chains become graphite, so any other fragments can jam the face, and delay that by over 100 K.", "rev-vdW-DF2": 0.0, "r²SCAN+rVV10": 0.0, "optB88-vdW": 0.0, "RPBE": 0.0}, {"member": "Ru(acac)2(CO)2", "note": "The precursor's carbon has no sink in the model's main runs, so any that stays shuts the face, and limits the growth by assumption. A lack of deposition by the precursor alone, or a window's upper end, is therefore no sign that it's stable. In the other limit, if its carbon can also become graphite with no barrier, which may be too easy, the precursor alone first goes on depositing at 450 °C in rev-vdW-DF2. Only bare C atoms and chains become graphite, so any other fragments can jam the face, and delay that by over 100 K.", "rev-vdW-DF2": 0.0, "r²SCAN+rVV10": 0.0, "optB88-vdW": 0.0, "RPBE": 0.0}, {"member": "Ru(acac)3", "note": "As the precursor lands, a ligand already lets go of much of its hold on the metal, so its binding includes that, and its first barriers aren't those of the whole molecule. Whether a search finds such a form is partly chance, and can make similar precursors' binding differ by over 2 eV. The precursor's carbon has no sink in the model's main runs, so any that stays shuts the face, and limits the growth by assumption. A lack of deposition by the precursor alone, or a window's upper end, is therefore no sign that it's stable. In the other limit, if its carbon can also become graphite with no barrier, which may be too easy, the precursor alone first goes on depositing at 500 °C in rev-vdW-DF2. Only bare C atoms and chains become graphite, so any other fragments can jam the face, and delay that by over 100 K. At 300 °C in r²SCAN+rVV10; 275 °C in optB88-vdW the cycles don't settle, but swing, and their mean is given. Such swings need the model's uniform layer, and may not be real.", "rev-vdW-DF2": 0.0, "r²SCAN+rVV10": 0.0, "optB88-vdW": 0.0, "RPBE": 0.0}, {"member": "Ru(chd)(CO)3", "note": "Any metal from the precursor by itself grows at this compound face's rates, though it would soon cover the face, so such growth may be false. The precursor's carbon has no sink in the model's main runs, so any that stays shuts the face, and limits the growth by assumption. A lack of deposition by the precursor alone, or a window's upper end, is therefore no sign that it's stable. In the other limit, if its carbon can also become graphite with no barrier, which may be too easy, the precursor alone first goes on depositing at 175 °C in rev-vdW-DF2. Only bare C atoms and chains become graphite, so any other fragments can jam the face, and delay that by over 100 K.", "rev-vdW-DF2": 0.0, "r²SCAN+rVV10": 0.0, "optB88-vdW": 0.0, "RPBE": 0.0}, {"member": "Ru(dmbd)(CO)3", "note": "The precursor's carbon has no sink in the model's main runs, so any that stays shuts the face, and limits the growth by assumption. A lack of deposition by the precursor alone, or a window's upper end, is therefore no sign that it's stable. In the other limit, if its carbon can also become graphite with no barrier, which may be too easy, the precursor alone first goes on depositing at 175 °C in rev-vdW-DF2. Only bare C atoms and chains become graphite, so any other fragments can jam the face, and delay that by over 100 K.", "rev-vdW-DF2": 0.0, "r²SCAN+rVV10": 0.0, "optB88-vdW": 0.0, "RPBE": 0.0}, {"member": "Ru(tmm)(CO)3", "note": "The precursor's carbon has no sink in the model's main runs, so any that stays shuts the face, and limits the growth by assumption. A lack of deposition by the precursor alone, or a window's upper end, is therefore no sign that it's stable. In the other limit, if its carbon can also become graphite with no barrier, which may be too easy, the precursor alone first goes on depositing at 150 °C in rev-vdW-DF2. Only bare C atoms and chains become graphite, so any other fragments can jam the face, and delay that by over 100 K.", "rev-vdW-DF2": 0.0, "r²SCAN+rVV10": 0.0, "optB88-vdW": 0.0, "RPBE": 0.0}, {"member": "Ru3(CO)12", "note": "Any metal from the precursor by itself grows at this compound face's rates, though it would soon cover the face, so such growth may be false. The precursor's carbon has no sink in the model's main runs, so any that stays shuts the face, and limits the growth by assumption. A lack of deposition by the precursor alone, or a window's upper end, is therefore no sign that it's stable. In the other limit, if its carbon can also become graphite with no barrier, which may be too easy, the precursor alone first goes on depositing at 150 °C in rev-vdW-DF2. Only bare C atoms and chains become graphite, so any other fragments can jam the face, and delay that by over 100 K.", "rev-vdW-DF2": 0.0, "r²SCAN+rVV10": 0.0, "optB88-vdW": 0.0, "RPBE": 0.0}, {"member": "RuCl4", "note": "Any metal from the precursor by itself grows at this compound face's rates, though it would soon cover the face, so such growth may be false. RuCl3 (which is assumed to be as volatile as RuI3) leaves as fast as its vapour pressure in the model allows at 400 to 600 °C in rev-vdW-DF2; 350 to 600 °C in r²SCAN+rVV10; 425 to 650 °C in optB88-vdW. That rate is an upper bound, and the pressure can be several powers of ten off, so any etching, onset or end of growth there is unsure. Each functional takes free RuCl4 at its own lowest spin, with 0 unpaired electrons in rev-vdW-DF2, but 4 in r²SCAN+rVV10. On the face they all began from rev-vdW-DF2's spin, so one that favours another may bind it too weakly, by up to several tenths of an eV. Growth counts as self-limited at 500 to 625 °C in r²SCAN+rVV10, though it's unlimited at a lower temperature. Only thresholds tell the two apart, so it may still rise in step with the dose. ", "rev-vdW-DF2": 0.0, "r²SCAN+rVV10": 0.0, "optB88-vdW": 0.0, "RPBE": 0.0}, {"member": "RuCp2", "note": "The precursor's carbon has no sink in the model's main runs, so any that stays shuts the face, and limits the growth by assumption. A lack of deposition by the precursor alone, or a window's upper end, is therefore no sign that it's stable. In the other limit, if its carbon can also become graphite with no barrier, which may be too easy, the precursor alone first goes on depositing at 250 °C in rev-vdW-DF2. Only bare C atoms and chains become graphite, so any other fragments can jam the face, and delay that by over 100 K. At 300 °C in optB88-vdW the cycles don't settle, but swing, and their mean is given. Such swings need the model's uniform layer, and may not be real.", "rev-vdW-DF2": 0.0, "r²SCAN+rVV10": 0.0, "optB88-vdW": 0.0, "RPBE": 0.0}, {"member": "RuF5", "note": "AlCl2F or AlF or AlF3 or RuF4 (which is assumed to be as volatile as RhF4) leaves as fast as its vapour pressure in the model allows at 100 to 125 and 375 °C in rev-vdW-DF2; 175 to 200, 425 and 500 °C in r²SCAN+rVV10; 150 to 175 and 425 °C in optB88-vdW; 150 °C in RPBE. That rate is an upper bound, and the pressure can be several powers of ten off, so any etching, onset or end of growth there is unsure. ", "rev-vdW-DF2": 0.0, "r²SCAN+rVV10": 0.0, "optB88-vdW": 0.0, "RPBE": 0.0}, {"member": "RuH2(PF3)4", "note": "Any metal from the precursor by itself grows at this compound face's rates, though it would soon cover the face, so such growth may be false. AlCl2F leaves as fast as its vapour pressure in the model allows at 150 °C in optB88-vdW. That rate is an upper bound, and the pressure can be several powers of ten off, so any etching, onset or end of growth there is unsure. Growth counts as self-limited at 525 to 650 °C in rev-vdW-DF2; 575 to 650 °C in r²SCAN+rVV10; 650 °C in optB88-vdW, though it's unlimited at a lower temperature. Only thresholds tell the two apart, so it may still rise in step with the dose.", "rev-vdW-DF2": 0.0, "r²SCAN+rVV10": 0.0, "optB88-vdW": 0.0, "RPBE": 0.0}, {"member": "RuO4", "note": "RuO3 leaves as fast as its vapour pressure in the model allows at 425 to 450 °C in rev-vdW-DF2; 625 to 650 °C in r²SCAN+rVV10; 450 to 475 and 525 °C in optB88-vdW. That rate is an upper bound, and the pressure can be several powers of ten off, so any etching, onset or end of growth there is unsure. Near or below the simulated amounts of O*, DFT's layers rebuild the face or react, so their saturation is unsure, and a real face may go on reacting.", "rev-vdW-DF2": 0.0, "r²SCAN+rVV10": 0.0, "optB88-vdW": 0.0, "RPBE": 0.0}, {"member": "[RuCl2(CO)3]2", "note": "Any metal from the precursor by itself grows at this compound face's rates, though it would soon cover the face, so such growth may be false. The precursor's carbon has no sink in the model's main runs, so any that stays shuts the face, and limits the growth by assumption. A lack of deposition by the precursor alone, or a window's upper end, is therefore no sign that it's stable. In the other limit, if its carbon can also become graphite with no barrier, which may be too easy, the precursor alone first goes on depositing at 300 °C in rev-vdW-DF2. Only bare C atoms and chains become graphite, so any other fragments can jam the face, and delay that by over 100 K. RuCl3 (which is assumed to be as volatile as RuI3) leaves as fast as its vapour pressure in the model allows at 425 to 525 °C in rev-vdW-DF2; 375 to 625 °C in r²SCAN+rVV10; 425 to 500 °C in optB88-vdW. That rate is an upper bound, and the pressure can be several powers of ten off, so any etching, onset or end of growth there is unsure.", "rev-vdW-DF2": 0.0, "r²SCAN+rVV10": 0.0, "optB88-vdW": 0.0, "RPBE": 0.0}], "agreement": {"margin": 25.0, "all methods but RPBE": {"on_each_member's_sign": {"agree": 0, "disagree": 0, "too_close_to_tell": 16}, "on_each_pair's_order": {"agree": 0, "disagree": 0, "too_close_to_tell": 120}}, "all methods": {"on_each_member's_sign": {"agree": 0, "disagree": 0, "too_close_to_tell": 16}, "on_each_pair's_order": {"agree": 0, "disagree": 0, "too_close_to_tell": 120}}, "r²SCAN+rVV10 against rev-vdW-DF2": {"on_each_member's_sign": {"agree": 0, "disagree": 0, "too_close_to_tell": 16}, "on_each_pair's_order": {"agree": 0, "disagree": 0, "too_close_to_tell": 120}, "mean_difference": -1.56, "mean_absolute_difference_as_percent_of_the_mean_size": null, "mean_absolute_difference_in_changes_between_members_as_percent_of_their_mean_size": null}, "optB88-vdW against rev-vdW-DF2": {"on_each_member's_sign": {"agree": 0, "disagree": 0, "too_close_to_tell": 16}, "on_each_pair's_order": {"agree": 0, "disagree": 0, "too_close_to_tell": 120}, "mean_difference": 0.0, "mean_absolute_difference_as_percent_of_the_mean_size": null, "mean_absolute_difference_in_changes_between_members_as_percent_of_their_mean_size": null}, "RPBE against rev-vdW-DF2": {"on_each_member's_sign": {"agree": 0, "disagree": 0, "too_close_to_tell": 16}, "on_each_pair's_order": {"agree": 0, "disagree": 0, "too_close_to_tell": 120}, "mean_difference": -1.56, "mean_absolute_difference_as_percent_of_the_mean_size": null, "mean_absolute_difference_in_changes_between_members_as_percent_of_their_mean_size": null}}}]}